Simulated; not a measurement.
{"formula": "Zr2Rh3Cd", "space_group": "P-3m1", "property": "Bader charges", "method": {"name": "r²SCAN, with Bader's analysis of the density", "program": "our DFT code", "known_error": "In our tests on over 100 crystals, our DFT code's and VASP's mean charges of an element differed by 0.01 e in the median, and by about 0.3 e at most, in perchlorates, where our DFT code's match a calculation with all the electrons."}, "notes": ["Sites are numbered by element in the order of the structure's list, and are given only where an element's atoms differ by 0.05 e or more.", "A Bader charge is not an oxidation state: in a salt it's usually smaller, and in an alloy it also counts how the atoms share the space.", "Our own script averages the atoms' charges, and gives any maximum of the density on a bond between two like atoms of a non-metal or metalloid to those atoms.", "Electrons between the atoms, as in an electride, count as an atom's unless the density has a maximum there."], "values": {"mean_charges_e": {"Zr": 1.69, "Rh": -1.15, "Cd": 0.08}, "charges_of_unlike_sites_e": {"Rh1": -1.04, "Rh2": -1.21}, "mean_basin_volumes_Å3": {"Zr": 12.9, "Rh": 20.0, "Cd": 16.6}}, "structure": {"cell": {"a": 4.589, "c": 5.612}, "sites": [["Zr", "2d", "1/3", "2/3", 0.1879], ["Rh", "1a", 0, 0, 0], ["Rh", "2d", "1/3", "2/3", 0.7029], ["Cd", "1b", 0, 0, 0.5]], "relaxed_in": "r²SCAN", "starting_structure": "a guess, made by putting other elements into another crystal's structure, and relaxing or resizing it with learned potentials"}, "ground_state": {"method": "r²SCAN", "program": "our DFT code", "energy_above_hull_meV_per_atom": 0, "magnetic_order": "none"}, "run_times": {"this_property": ["Our DFT code, r²SCAN single point with Bader charges (6 atoms, 972 k-points): 12 s on 4 vCPUs (Intel Xeon)."]}}